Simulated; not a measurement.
{"series": "Adsorption of H2S and the thiols, RSH, on amorphous HfO₂ with 6.7 OH per nm²", "what_changes": "the group R", "about": "These values are gathered from the members' own records, and the series may have further members that aren't given here. A pair of members is compared in the methods that have both. The methods disagree on it if two put it in opposite orders, each by more than any stated margin, and it's otherwise too close to tell if one is within that margin. Signs are counted likewise. A percentage is null where the mean size is within the margin. Agreement between methods doesn't show that they're right.", "quantities": [{"quantity": "adsorption energy, in eV", "methods_and_checks": ["Plane-wave PAW DFT, with one adsorbate in a periodic slab's cell. A learned potential proposed the poses, r²SCAN+rVV10 relaxed the best, and the other functionals took its lowest structure, which they relaxed again on metals and left as it was elsewhere, so another form may be lower in them. Each value is for the lowest structure found in which the adsorbate stays whole, counted from the clean slab and the free adsorbate, and is negative for binding. A member that reacted in every start, or in effect in its lowest structure, is missing. Reactions weren't searched for and no barrier was calculated, so a member with no remark on a lower product may be only metastable too. Members can also differ in their cell, as each one's coverage shows, and unlike surfaces in their slab's thickness and in how fully they're ended."], "members": [{"member": "H2S", "note": "0.8 per nm²; S bonded to the surface's Hf at 3.04 Å, reaching below the outermost atoms; its class is unchecked against measurements", "r²SCAN+rVV10": -0.63, "rev-vdW-DF2": -0.55, "RPBE-D3": -0.56, "HSE06-D3": -0.7, "ωB97M-V": -0.65}, {"member": "MeSH", "note": "0.8 per nm²; S bonded to the surface's Hf at 2.96 Å, reaching below the outermost atoms; its class is unchecked against measurements", "r²SCAN+rVV10": -0.86, "rev-vdW-DF2": -0.75, "RPBE-D3": -0.79, "HSE06-D3": -0.95, "ωB97M-V": -0.89}, {"member": "EtSH", "note": "0.8 per nm²; S bonded to the surface's Hf at 2.97 Å, reaching below the outermost atoms; its class is unchecked against measurements", "r²SCAN+rVV10": -0.96, "rev-vdW-DF2": -0.81, "RPBE-D3": -0.87, "HSE06-D3": -1.07, "ωB97M-V": -1.01}, {"member": "BuSH", "note": "0.8 per nm²; S bonded to the surface's Hf at 2.99 Å, reaching below the outermost atoms; its class is unchecked against measurements", "r²SCAN+rVV10": -1.09, "rev-vdW-DF2": -0.93, "RPBE-D3": -1.03, "HSE06-D3": -1.24, "ωB97M-V": -1.16}, {"member": "HexSH", "note": "0.8 per nm²; S bonded to the surface's Hf at 2.95 Å, reaching below the outermost atoms; its class is unchecked against measurements", "r²SCAN+rVV10": -1.24, "rev-vdW-DF2": -1.08, "RPBE-D3": -1.2, "HSE06-D3": -1.46, "ωB97M-V": -1.34}, {"member": "PhSH", "note": "0.8 per nm²; S bonded to the surface's Hf at 3.03 Å, reaching below the outermost atoms; its class is unchecked against measurements", "r²SCAN+rVV10": -1.06, "rev-vdW-DF2": -0.89, "RPBE-D3": -0.98, "HSE06-D3": -1.26, "ωB97M-V": -1.1}], "agreement": {"margin": 0.05, "all methods": {"on_each_member's_sign": {"agree": 6, "disagree": 0}, "on_each_pair's_order": {"agree": 14, "disagree": 0, "too_close_to_tell": 1}}, "rev-vdW-DF2 against r²SCAN+rVV10": {"on_each_member's_sign": {"agree": 6, "disagree": 0}, "on_each_pair's_order": {"agree": 14, "disagree": 0, "too_close_to_tell": 1}, "mean_difference": 0.138, "mean_absolute_difference_as_percent_of_the_mean_size": 14.2, "mean_absolute_difference_in_changes_between_members_as_percent_of_their_mean_size": 15.9}, "RPBE-D3 against r²SCAN+rVV10": {"on_each_member's_sign": {"agree": 6, "disagree": 0}, "on_each_pair's_order": {"agree": 14, "disagree": 0, "too_close_to_tell": 1}, "mean_difference": 0.0683, "mean_absolute_difference_as_percent_of_the_mean_size": 7.0, "mean_absolute_difference_in_changes_between_members_as_percent_of_their_mean_size": 8.1}, "HSE06-D3 against r²SCAN+rVV10": {"on_each_member's_sign": {"agree": 6, "disagree": 0}, "on_each_pair's_order": {"agree": 14, "disagree": 0, "too_close_to_tell": 1}, "mean_difference": -0.14, "mean_absolute_difference_as_percent_of_the_mean_size": 14.4, "mean_absolute_difference_in_changes_between_members_as_percent_of_their_mean_size": 29.2}, "ωB97M-V against r²SCAN+rVV10": {"on_each_member's_sign": {"agree": 6, "disagree": 0}, "on_each_pair's_order": {"agree": 14, "disagree": 0, "too_close_to_tell": 1}, "mean_difference": -0.0517, "mean_absolute_difference_as_percent_of_the_mean_size": 5.3, "mean_absolute_difference_in_changes_between_members_as_percent_of_their_mean_size": 13.8}}}]}